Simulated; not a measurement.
{"property": "nucleation of a metal on a surface: a small cluster, flat against heaped", "metal": "Sn", "atoms": 2, "substrate": "Ru(0001), with a quarter layer of O in hcp hollows (2×2)", "series": ["Sn clusters on Ru(0001), with a quarter layer of O in hcp hollows (2×2), by the number of atoms", "Clusters of 2 atoms on Ru(0001), with a quarter layer of O in hcp hollows (2×2), by the metal", "Clusters of 2 Sn atoms, by the substrate"], "slab": "The slab was cut from the bulk crystal, with 4 atomic layers. The lowest 2 are held at the bulk's places. Its cell has 68 atoms.", "method": "Plane-wave PAW DFT, with a dipole correction, a 3×3 k-mesh and 0.15 eV of Gaussian smearing, from which the energies are extrapolated to none. r²SCAN+rVV10 (cutoff 570 eV) chose the structures. RPBE (510 eV) and PBEsol (510 eV) relaxed those again wherever they give a value, with no wider search. All are on r²SCAN+rVV10's lattice. In the DFT code each final energy had a search for lower electronic states with collinear spins, which doesn't try every magnetic order. There is no spin–orbit, zero-point or thermal term, and no vibrations were calculated. The free atom is in each method's lowest state, which needn't be the real atom's.", "search": "The learned potentials PET-MAD-S v1.6.0 and PET-OMat-S v1.0.0 (with D3) and a third one relaxed 350 random, grown and altered starts, and any that split or came within 4.3 Å of its periodic image was dropped. r²SCAN+rVV10 at 450 eV on a 2×2 k-mesh shifted off Γ began to relax 11 of their low structures, and went on with 7, of which 3 had the full settings. A potential also chose some of the relaxations' steps, but every structure here ends on DFT's own forces (at most 0.06 eV/Å, or 0.08 in the other relaxed methods).", "definitions": "A cluster is heaped if an atom sits on top of others, or stands over 1.2 Å above one and clearly further from the slab, so an upright one counts. Any other is called flat, and can be tilted, puckered or even three-dimensional. Either may be a saddle. One under which a bond of the slab has parted counts apart, as reacted. Reactions, alloying and defects weren't searched for. But for their difference, the energies are of the lower of flat and heaped, and a positive binding is a gain.", "known_errors": "This method missed our own marks against measurements. In r²SCAN+rVV10, dimers' binding on metals had a median error of 47% (0.09 eV; always guessing the measured median gives 34%), too strong in 6 of 14, with the right sign in 10 of 11 changes over 0.1 eV. Lone atoms' binding, nearly all on metals, had a median error of 26% (0.53 eV; always guessing the measured median gives 15%), too strong in 21 of 26, with the right sign in 48 of 62 changes over 0.1 eV. Whether the flat cluster of six is the lower gave the observed wetting in 50 of 59 pairs, and wrongly said 'wets' in 9 and 'does not wet' in 0, while guessing that metals alone are wetted gets 50. No nitride, silica or passivated face was among these. A search of twice the effort from another seed, on 25 random pairs of this sort, ended over 0.1 eV lower for 8 of 129 structures and as much higher for 1 (by at most 1.2 eV, or 11% of that one's binding against free atoms). It found 6 forms that the first hadn't, and missed 3. With a denser mesh (and a metal one layer thicker) or a wider sheet, the binding per atom of 12 clusters of four against free atoms moved by at most 0.09 eV (2%). Heaped less flat moved by at most 0.11 eV (10% of its mean size), but for one case whose new search missed the lowest heap, by 2.0 eV.", "doubts": ["Some of these results are doubtful; see the notes after them."], "energies_eV": {"heaped less flat, for the whole cluster (positive if flat is lower)": {"r²SCAN+rVV10": 2.5, "RPBE": 1.98, "PBEsol": 2.59}, "binding per atom, against lone adatoms": {"r²SCAN+rVV10": -0.04, "RPBE": -0.1, "PBEsol": -0.01}, "binding of the last atom, against a lone adatom": {"r²SCAN+rVV10": -0.07, "RPBE": -0.21, "PBEsol": -0.03}, "binding per atom, against free atoms": {"r²SCAN+rVV10": 4.22, "RPBE": 3.36, "PBEsol": 4.37}}, "agreement_on_the_sign": {"heaped less flat, for the whole cluster (positive if flat is lower)": "all 3 methods agree", "binding per atom, against lone adatoms": "too close to tell, as a value is within 0.04 eV of zero"}, "structures_in_r²SCAN+rVV10": {"surface_cell_ang": [[10.79, 0.0], [-5.39, 9.34]], "flat": {"shape": "a line", "raised_atoms": 0, "distances_between_neighbours_ang": [3.09], "each_atom's_nearest_in_the_slab_ang": ["Ru 2.68, Ru 2.78, Ru 2.78, O 2.99, O 3.05", "Ru 2.68, Ru 2.78, Ru 2.78, O 2.98, O 3.06"], "heights_over_the_clean_slab's_highest_atom_but_H_ang": [1.12, 1.12], "largest_move_of_a_slab_atom_but_H_ang": 0.18, "bader_charge_e": 0.95, "atoms'_Hirshfeld_moments_muB": [0.0, 0.0], "moment_of_the_cell_muB": 0.0, "work_function_eV": 4.87, "binding_within_the_cluster_lifted_off_and_frozen_eV": 2.24, "binding_of_that_frozen_cluster_to_the_slab_eV": 6.2, "distance_to_its_periodic_image_ang": 7.7, "atoms_from_its_middle_ang": ["Sn -0.77 1.34 0.00", "Sn 0.77 -1.34 0.00"], "nearest_slab_atoms_ang": ["Ru -0.76 2.69 -2.31", "Ru 1.95 -2.00 -2.31", "Ru 0.57 0.33 -2.21", "Ru -0.78 -1.95 -2.22", "Ru -2.08 0.30 -2.22", "O -0.80 -3.64 -1.08", "O -3.55 1.13 -1.08", "O 2.08 1.20 -1.07"]}, "heaped": {"shape": "a line", "raised_atoms": 1, "distances_between_neighbours_ang": [2.74], "each_atom's_nearest_in_the_slab_ang": ["O 4.97", "Ru 2.67, Ru 2.67, Ru 2.67"], "heights_over_the_clean_slab's_highest_atom_but_H_ang": [3.84, 1.1], "largest_move_of_a_slab_atom_but_H_ang": 0.1, "bader_charge_e": 0.43, "atoms'_Hirshfeld_moments_muB": [-1.1, -0.2], "moment_of_the_cell_muB": -2.8, "work_function_eV": 4.52, "binding_within_the_cluster_lifted_off_and_frozen_eV": 2.55, "binding_of_that_frozen_cluster_to_the_slab_eV": 3.39, "distance_to_its_periodic_image_ang": 10.8, "atoms_from_its_middle_ang": ["Sn 0.00 0.01 1.37", "Sn 0.00 -0.01 -1.37"], "nearest_slab_atoms_ang": ["Ru 0.00 -1.52 -3.57", "Ru 1.32 0.75 -3.57", "Ru -1.31 0.75 -3.57", "O 2.78 1.60 -2.44", "O -2.78 1.60 -2.44", "O 0.00 -3.22 -2.44"]}}, "lone_adatom": {"binding_against_the_free_atom_eV": {"r²SCAN+rVV10": 4.26, "RPBE": 3.46, "PBEsol": 4.38}, "in_r²SCAN+rVV10": {"each_atom's_nearest_in_the_slab_ang": ["Ru 2.71, Ru 2.71, Ru 2.72"], "heights_over_the_clean_slab's_highest_atom_but_H_ang": [1.16], "largest_move_of_a_slab_atom_but_H_ang": 0.09, "bader_charge_e": 0.51, "atoms'_Hirshfeld_moments_muB": [0.0], "moment_of_the_cell_muB": 0.0, "work_function_eV": 5.03}}, "free_atom's_unpaired_electrons": {"r²SCAN+rVV10": 2.0, "RPBE": 2.0, "PBEsol": 2.0}, "clean_slab_in_r²SCAN+rVV10": {"work_function_eV": 5.3}, "notes_on_the_results": {"doubts": ["The program questioned the state or energy of the free atom in PBEsol (fractionally_occupied_shell).", "The clean slab is magnetic in r²SCAN+rVV10, which may be an artefact, and the energies there include whatever of that magnetism the metal quenches."]}, "run_times": ["relaxations with a learned potential, and not DFT, 5 runs (69 to 70 atoms): 1 to 4 s each on one shared H100.", "search for a cluster's structures on the learned potential PET-MAD-S v1.6.0, 2 runs (69 to 70 atoms): 182 to 440 s each on 8 vCPUs (Intel Xeon).", "search for a cluster's structures on the learned potential PET-OMat-S v1.0.0, 2 runs (69 to 70 atoms): 95 to 195 s each on 8 vCPUs (Intel Xeon).", "r²SCAN+rVV10 points of a first look at a cluster, in the DFT code, 13 runs (69 to 70 atoms): 63 to 366 s each on 8 vCPUs (AMD EPYC, AMD EPYC 9755, Intel Xeon).", "r²SCAN+rVV10 points of a first look at a cluster (first steps chosen on PET-OMat-S v1.0.0, corrected to them), in the DFT code, 5 runs (70 atoms): 89 to 221 s each on 8 vCPUs (AMD EPYC, AMD EPYC 9755, Intel Xeon).", "r²SCAN+rVV10 points of a first look at a cluster (first steps chosen on PET-MAD-S v1.6.0, corrected to them), in the DFT code, 3 runs (69 to 70 atoms): 111 to 283 s each on 8 vCPUs (AMD EPYC, AMD EPYC 9755, Intel Xeon).", "r²SCAN+rVV10 points that relax a cluster (first steps chosen on PET-OMat-S v1.0.0, corrected to them), in the DFT code, 2 runs (70 atoms): 327 to 971 s each on 8 vCPUs (AMD EPYC, Intel Xeon).", "r²SCAN+rVV10 points that relax a cluster, with the search for lower states, in the DFT code, 5 runs (69 to 70 atoms): 2,565 to 6,404 s each on 16 vCPUs (AMD EPYC, Intel Xeon, Intel Xeon 6975P-C).", "r²SCAN+rVV10 points that relax a cluster, with the search for lower states (first steps chosen on PET-OMat-S v1.0.0, corrected to them), in the DFT code (70 atoms): 2,459 s on 16 vCPUs (AMD EPYC).", "RPBE points that relax a cluster, with the search for lower states, in the DFT code, 4 runs (69 to 70 atoms): 282 to 768 s each on 16 vCPUs (AMD EPYC, Intel Xeon).", "PBEsol points that relax a cluster, with the search for lower states, in the DFT code, 4 runs (69 to 70 atoms): 254 to 851 s each on 16 vCPUs (AMD EPYC, Intel Xeon).", "r²SCAN+rVV10 single points of a cluster lifted off its slab, with the search for lower states, in the DFT code, 2 runs (2 atoms): 74 to 173 s each on 8 vCPUs (AMD EPYC 9755, Intel Xeon).", "r²SCAN+rVV10 relaxation of a clean slab (68 atoms): 922 s on 16 vCPUs (AMD EPYC).", "test of whether clusters break a slab's bonds, on the learned potential PET-MAD-S v1.6.0 (72 atoms): 81 s on 4 vCPUs (Intel Xeon).", "test of whether clusters break a slab's bonds, on the learned potential PET-OMat-S v1.0.0 (72 atoms): 49 s on 4 vCPUs (Intel Xeon).", "drawing of a cluster's random starts, 14 runs (69 to 74 atoms): 2 to 4 s each on 4 vCPUs (Intel Xeon).", "RPBE relaxation of a clean slab, 2 runs (68 atoms): 31 to 399 s each on 16 vCPUs (AMD EPYC).", "PBEsol relaxation of a clean slab, 2 runs (68 atoms): 29 to 449 s each on 16 vCPUs (AMD EPYC).", "r²SCAN+rVV10 single point of a clean slab, with the search for lower states, in the DFT code (68 atoms): 1,071 s on 16 vCPUs (AMD EPYC).", "r²SCAN+rVV10 states of a free atom in the DFT code (1 atoms): 113 s on 8 vCPUs (AMD EPYC).", "RPBE single point of a clean slab, with the search for lower states, in the DFT code (68 atoms): 249 s on 16 vCPUs (AMD EPYC).", "RPBE states of a free atom in the DFT code (1 atoms): 86 s on 8 vCPUs (AMD EPYC).", "PBEsol single point of a clean slab, with the search for lower states, in the DFT code (68 atoms): 247 s on 16 vCPUs (AMD EPYC).", "PBEsol states of a free atom in the DFT code (1 atoms): 78 s on 8 vCPUs (AMD EPYC)."]}